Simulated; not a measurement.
{"formula": "AcPtAl2Ge", "space_group": "I4mm", "property": "Bader charges", "method": {"name": "r²SCAN, with Bader's analysis of the density", "program": "our DFT code", "known_error": "In our tests on over 100 crystals, our DFT code's and VASP's mean charges of an element differed by 0.01 e in the median, and by about 0.3 e at most, in perchlorates, where our DFT code's match a calculation with all the electrons."}, "notes": ["A Bader charge is not an oxidation state: in a salt it's usually smaller, and in an alloy it also counts how the atoms share the space.", "Our own script averages the atoms' charges, and gives any maximum of the density on a bond between two like atoms of a non-metal or metalloid to those atoms.", "Electrons between the atoms, as in an electride, count as an atom's unless the density has a maximum there.", "The values leave out spin–orbit coupling."], "structure": {"cell": {"a": 4.386, "c": 10.912}, "sites": [["Ac", "2a", 0, 0, 0], ["Pt", "2a", 0, 0, 0.349], ["Al", "4b", 0, 0.5, 0.2427], ["Ge", "2a", 0, 0, 0.5849]], "relaxed_in": "r²SCAN", "starting_structure": "a guess, made by putting other elements into another crystal's structure, and relaxing or resizing it with learned potentials"}, "values": {"mean_charges_e": {"Ac": 1.67, "Pt": -3.24, "Al": 1.56, "Ge": -1.56}, "mean_basin_volumes_Å3": {"Ac": 24.5, "Pt": 34.7, "Al": 9.5, "Ge": 26.7}}, "ground_state": {"method": "r²SCAN", "program": "our DFT code", "energy_above_hull_meV_per_atom": 0, "magnetic_order": "none"}, "run_times": {"this_property": ["Our DFT code, r²SCAN single point with Bader charges (5 atoms, 864 k-points): 33 s on 4 vCPUs (Intel Xeon)."]}}